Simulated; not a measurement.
{"film": "amorphous In–Ga–Zn oxide (In:Ga:Zn = 1:3:2)", "defect": "one added F", "series": "Added F atoms in amorphous In–Ga–Zn oxide (In:Ga:Zn = 1:3:2), from site to site", "method": "Plane-wave PAW DFT in our DFT code, at the one k-point (¼, ¼, ¼) and at the film's own fixed lattice. r²SCAN found the structures, with the middle of a smooth cutoff at 330 eV in the searches and then at 540 eV. HSE06, DD-PBE0 and HISS are single points at those structures, at 510 eV. DD-PBE0 has 1/ε∞ = 0.294 of exact exchange, by the film's calculated ε∞, and HISS is a double range-separated hybrid. An even number of electrons was relaxed without spin, and then tested for a lower magnetic state in r²SCAN, but not in the hybrids. \"HSE06, relaxed\" is no single point, but has each structure converged again in HSE06. At each charge DFT relaxed starting structures about the site. Where a first round of those gave a form of the wanted sort, with an even number of electrons, a learned potential proposed more. The lowest form of that sort was taken, which needn't be the lowest in the cell. Where hops were searched, it then settled, step by step, into any lower minimum that it reaches with its charge kept, either over less than 0.2 eV or, if that minimum is no hop away, by a way no higher than its lowest hop. The film wasn't annealed about it. Only the ion F⁻ was searched, between the film's atoms or in the place of an O that it pushes out. The first starts lay within about 3.5 Å of the chosen O, and were followed wherever they relaxed to. A hop moves the defect by over 1.5 Å, or changes which anions are bonded to each other. It keeps its charge all the way, and in r²SCAN has a barrier back of at least 0.15 eV. Ways on which the charge leaves for a band weren't aimed at, and don't count. A move of under 2.5 Å counts only if the ion both loses a metal and gains one. Changing places with an O was hardly searched. A hop may only cross the void that it's in, and leaving that can take several times as much, so the lowest doesn't show how mobile it is. A hop's barrier is r²SCAN's highest saddle over the start, with no zero-point energy or correction for images. Where it has several, those within 0.1 eV of that one were tested too, and some lower ones, as where its prefactor is large. Its rate adds the waiting time over any of them that lengthens the wait by a quarter or more in some method. An untested one may still be the slowest. A rate is along that one way, and counts no time in any minimum but the start. A hop's end may fall further. A single hop may be undone, so these aren't the activation energies of diffusion. Climbing-image nudged elastic bands (NEBs) ran towards the likeliest neighbouring minima. A saddle was sought at each hump, and any that converged was relaxed down both sides, until saddles, or NEBs with no hump, joined the two ends, or a few rounds had run. The lowest hops found are given, with each sort of end in turn. Rates are from harmonic transition-state theory with quantum modes and no thermal expansion, times Skodje and Truhlar's tunnelling factor for a parabolic barrier. A prefactor is one saddle's rate divided by exp(−barrier/kT), so it includes the zero-point energy, which the barrier leaves out. Every method's rate has r²SCAN's prefactor, in which any other mode within 15 cm⁻¹ of zero counts as 15. The modes are the whole cell's, at the lower cutoff. Structures and charges are r²SCAN's. A way that was still unjoined after a few rounds of NEBs was dropped, unless those put it under every joined hop, in which case more were run. In, Ga and Zn count as bonded to O, F or N within 2.65, 2.35 and 2.5 Å, and to Cl within 0.35 more. Two anions are bonded within 2.1 Å, or 2.3 with Cl. A metal's count of O leaves out an added O₂. Its bond to O is broken or made if it passes that length by 0.15 Å on both sides.", "film's_making": "The film is modelled by 8 cubic, periodic and stoichiometric cells of 168 atoms, with no surface and no hydrogen of their own. A learned potential cooled each from a melt, at 10 K/ps from 1,900 to 700 K, at no pressure. r²SCAN relaxed the cells to zero pressure, though a cube keeps a shear stress of about 1 GPa, and aged them: it put a vacancy (neutral, and +2) or a proton at each O, or a hydride beside each metal atom, relaxed, undid that and relaxed again, and kept any form that was over 0.04 eV lower with no O–O or metal–metal bond. A wider search can still find lower ones. A sputtered or ALD film isn't made so, and its structure may differ.", "known_errors": "At 14 sites of seven such defects in two compositions, r²SCAN's search was repeated with about twice the starts and paths. Two, of F and Cl in an O's place, found lower starts and hadn't ended. Of the others' 14 lowest barriers, eight stayed within 0.05 eV, and six fell, by 3 to 23%, so a lower hop is often missed. Converged again in cells four times as large, in r²SCAN at the lower cutoff, 13 barriers moved by 0.06 eV (root mean square; 4% of their mean), and one of them by about 20%. Another, which moves 26 atoms, didn't converge there. At the same structures, 94 r²SCAN barriers, none of them O₂'s, differed in VASP by 0.05 eV (root mean square; 4% of their mean), and the oxide ion's by 9%. Against the RPA at the same structures, 131 barriers of F, Cl, N₂ and the oxide ion differed by 8% in r²SCAN, 4% in HSE06, 5% in DD-PBE0 and 14% in HISS (root mean squares, over their mean of 1.3 eV). These defects' prefactors weren't tested, and nor was the harmonic approximation.", "lab_check": "We know of no measured barrier or rate that is surely this defect's, so these values are unchecked.", "cell": {"atoms": "In12 Ga36 Zn24 O96", "side_Å": 12.84, "film's_density_g/cm³": 5.48}, "site": "cell 8, site 142, an O that was chosen at random, apart from its cell's others", "charges": [{"charge": "−1", "start": {"it_is": "a fluoride ion", "its_anions": [{"atom": "F", "its_metals_(and_how_many_O_each_has)": "Zn at 2.07 Å (3 O), Zn at 2.11 Å (3 O), In at 2.16 Å (4 O)", "Bader_charge_e": -0.8}]}, "search": "21 relaxations at neighbouring places, 23 NEBs and 23 saddles, some of which may be the same", "hops": [{"hop": "F moves to another place", "its_move_Å": 4.44, "its_metals": {"kept": "none", "lost": "InZn2", "gained": "Ga3"}, "saddles_on_the_way": 2, "film's_change": {"furthest_move": "F by 4.44 Å", "move_over_0.5_Å": "1 F, 5 O and 2 Zn", "bonds_broken": "1 In–O, 1 Ga–O and 4 Zn–O", "bonds_made": "1 In–O, 1 Ga–O and 2 Zn–O"}, "saddle": {"its_unstable_mode_moves_most": "F", "its_anions": [{"atom": "F", "its_metals_(and_how_many_O_each_has)": "Ga at 2.02 Å (4 O), Zn at 2.26 Å (3 O), In at 2.47 Å (5 O)", "Bader_charge_e": -0.82}], "atoms_within_3.5_Å_of_the_moving_F_xyz": "F 0.00 0.00 0.00; Ga -1.18 0.18 -1.63; Zn 1.49 -0.68 1.57; O -1.76 -1.46 -0.79; In -1.55 -1.23 1.49; O -0.40 1.93 -1.69; O -0.05 -0.39 2.61; O -0.14 -2.84 0.97; O 1.90 -0.13 -2.34; Ga -0.52 -2.92 -0.88; O 2.75 -1.38 0.37; Ga 1.20 2.66 -1.16; O 2.50 1.93 -0.09; Ga 2.38 -1.60 -1.39; Zn -1.81 2.65 -0.62; O -2.86 1.13 -1.40", "imaginary_wavenumber_cm⁻¹": 42}, "end": {"it_is": "a fluoride ion", "its_anions": [{"atom": "F", "its_metals_(and_how_many_O_each_has)": "Ga at 2.14 Å (4 O), Ga at 2.14 Å (4 O), Ga at 2.18 Å (4 O)", "Bader_charge_e": -0.82}]}, "end_over_the_start_eV": {"r²SCAN": 0.29, "HSE06": 0.29, "DD-PBE0": 0.3, "HISS": 0.36, "HSE06, relaxed": 0.29}, "barrier_eV": {"r²SCAN": 0.7, "HSE06": 0.7, "DD-PBE0": 0.72, "HISS": 0.76, "HSE06, relaxed": 0.7}, "barrier's_range_across_methods": {"eV": 0.07, "percent_of_their_mean": 9}, "zero-point_change_eV": 0.02, "rates": {"100 °C": {"prefactor_THz": 0.96, "log10_of_the_rate_per_second": {"r²SCAN": 2.6, "HSE06": 2.5, "DD-PBE0": 2.3, "HISS": 1.7, "HSE06, relaxed": 2.5}, "range_in_decades": 0.9}, "250 °C": {"prefactor_THz": 1.1, "log10_of_the_rate_per_second": {"r²SCAN": 5.3, "HSE06": 5.3, "DD-PBE0": 5.1, "HISS": 4.7, "HSE06, relaxed": 5.3}, "range_in_decades": 0.6}, "400 °C": {"prefactor_THz": 1.1, "log10_of_the_rate_per_second": {"r²SCAN": 6.8, "HSE06": 6.8, "DD-PBE0": 6.7, "HISS": 6.3, "HSE06, relaxed": 6.8}, "range_in_decades": 0.5}}}, {"hop": "F moves to another place", "its_move_Å": 2.86, "its_metals": {"kept": "Zn", "lost": "InZn", "gained": "InZn"}, "saddles_on_the_way": 2, "film's_change": {"furthest_move": "F by 2.86 Å", "move_over_0.5_Å": "1 F, 5 O and 2 Zn", "bonds_broken": "1 In–O, 1 Ga–O and 8 Zn–O", "bonds_made": "1 In–O and 4 Zn–O"}, "saddle": {"its_unstable_mode_moves_most": "F", "its_anions": [{"atom": "F", "its_metals_(and_how_many_O_each_has)": "Zn at 1.98 Å (3 O), Zn at 2.00 Å (4 O)", "Bader_charge_e": -0.8}], "atoms_within_3.5_Å_of_the_moving_F_xyz": "F 0.00 0.00 0.00; Zn 1.00 1.65 -0.45; Zn -1.96 -0.04 -0.44; Ga 1.18 -0.98 -1.95; O -0.62 -0.99 -2.29; O -0.68 -1.16 2.23; O 0.44 2.36 1.16; O 2.09 0.59 -1.59; In -0.51 0.95 2.50; O 1.18 -2.39 -0.71; O -2.23 1.29 1.12; O -2.28 -1.96 -0.21; In 0.97 -2.49 1.64; Ga -1.94 -2.32 1.56", "imaginary_wavenumber_cm⁻¹": 61}, "end": {"it_is": "a fluoride ion", "its_anions": [{"atom": "F", "its_metals_(and_how_many_O_each_has)": "Zn at 1.92 Å (3 O), Zn at 2.04 Å (3 O), In at 2.30 Å (5 O)", "Bader_charge_e": -0.79}]}, "end_over_the_start_eV": {"r²SCAN": 1.08, "HSE06": 1.08, "DD-PBE0": 1.05, "HISS": 1.0, "HSE06, relaxed": 1.09}, "barrier_eV": {"r²SCAN": 1.34, "HSE06": 1.39, "DD-PBE0": 1.41, "HISS": 1.51, "HSE06, relaxed": 1.39}, "barrier's_range_across_methods": {"eV": 0.17, "percent_of_their_mean": 12}, "zero-point_change_eV": -0.02, "rates": {"100 °C": {"prefactor_THz": 72.0, "log10_of_the_rate_per_second": {"r²SCAN": -4.2, "HSE06": -4.9, "DD-PBE0": -5.1, "HISS": -6.5, "HSE06, relaxed": -4.9}, "range_in_decades": 2.3}, "250 °C": {"prefactor_THz": 71.0, "log10_of_the_rate_per_second": {"r²SCAN": 1.0, "HSE06": 0.5, "DD-PBE0": 0.3, "HISS": -0.7, "HSE06, relaxed": 0.5}, "range_in_decades": 1.7}, "400 °C": {"prefactor_THz": 70.0, "log10_of_the_rate_per_second": {"r²SCAN": 3.8, "HSE06": 3.5, "DD-PBE0": 3.3, "HISS": 2.5, "HSE06, relaxed": 3.4}, "range_in_decades": 1.3}}}], "barriers_of_the_other_hops_that_were_found,_in_r²SCAN_at_the_lower_cutoff_eV": [1.68, 1.81, 2.6]}], "note_on_the_runs": "A run of rough relaxations has up to four, with the time of all and the steps of the longest.", "run_times": ["rough r²SCAN relaxations of a search, in our DFT code, 6 runs (169 atoms): 110 to 1,690 s each on 4 vCPUs (AMD EPYC, Intel Xeon).", "rough r²SCAN bands, with their saddles and descents, in our DFT code, 23 runs (169 atoms): 215 to 10,983 s each on 4 vCPUs (AMD EPYC, Intel Xeon).", "r²SCAN saddle search and single point, in our DFT code, 2 runs (169 atoms): 412 to 663 s each on 8 vCPUs (Intel Xeon).", "single points in HSE06, DD-PBE0, HISS, with the search for lower states, in our DFT code, 4 runs (169 atoms): 44 to 77 s each on one H100.", "HSE06 saddle search and single point, in our DFT code, 2 runs (169 atoms): 30 to 50 s each on one H100.", "r²SCAN relaxation and single point, in our DFT code, 2 runs (169 atoms): 277 to 314 s each on 8 vCPUs (Intel Xeon).", "HSE06 relaxation and single point, in our DFT code, 2 runs (169 atoms): 26 to 33 s each on one H100.", "the whole cell's rough r²SCAN force constants, by finite differences, in our DFT code, 3 runs (169 atoms): 209 to 219 s each on one H100."]}